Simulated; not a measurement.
{"material": "Fm-3m LaSe(100) on F-43m InP(110)", "family": "metals on semiconductors and insulators", "design": {"substrate": "InP", "film": "LaSe", "fit": 1}, "method": "One abrupt interface between two stoichiometric slabs in vacuum, at 0 K, with the film strained to the substrate. Indices are on the axes of each space group's standard setting. Each crystal was relaxed beforehand in r²SCAN+rVV10 in VASP. The learned potential PET-MAD ranked its faces and endings, and with D3 chose the arrangement, and but for magnetic metals and some other magnets set the film's thinning and inner displacements and each slab's far face, which DFT holds as they are. r²SCAN+rVV10 in our DFT code (PAW, 480 eV, dipole correction) relaxed up to 6 Å on each side of the interface, and the same atoms of each slab alone, for up to three pairs of endings. The values are those of the pair with the highest work of separation less the cost of its two cuts, which is the potential's less what the bare slabs gain in DFT. Band edges are those of the unstrained bulk crystals in HSE06, plus any spin–orbit shift from r²SCAN in VASP, lined up by the atoms' potentials in each slab's middle, and followed to the interface along any field there.", "check_against_measurements": {"summary": "The barriers were compared with published measurements on 249 pairs, whatever face was measured and with a pair's two barriers related by its measured gap, and were 0.45 eV off for electrons and 0.53 for holes (root mean square), with the largest misses on wide gaps. Their differences between two substrates under one metal beat predicting none, though for electrons only narrowly without the gaps of over 5 eV, but those between two metals on one substrate didn't: they were 0.44 eV off against 0.38, though 70% of those measured at 0.2 eV or more had the right sign. The works were compared with those of 62 pairs, mostly from liquid drops on ceramics or glass and then raised by 28% (the median by which the solid metals' calculated surface energies exceed their liquids' measured surface tensions), and were 0.76 J/m² too high on average, most of all on nitrides, SiC and diamond, and their differences were worse than predicting none (1.04 against 0.54 J/m²). The dipole is unchecked. Where two metals' barriers were calculated to differ by 0.65 eV or more, the measured difference was typically a third of that, so a ranking of metals is the calculation's, and may not hold in real contacts. The 25 electron barriers that were calculated at 0.6 eV or less, with 1.5 eV or more for holes, were 0.5 eV too low on average. About a fifth of the library was added after this comparison: most of its magnets, ordered alloys and semimetals, every crystal of over 24 atoms, and those with Pr, Nd or a noble gas. Eleven electron barriers with those metals, seven of them Cr's, were then 0.77 eV off, or 0.43 without Cr on BN, which was 2.2 eV too low. Three more were stopped unfinished.", "properties": {"electron barrier": {"bar": "missed, with an error in a change of substrate of 0.63 eV, against a bar of 0.40 and 1.31 for predicting no change", "least_change_taken_as_resolved": "0.65 eV"}, "hole barrier": {"bar": "missed, with an error in a change of substrate of 0.80 eV, against a bar of 0.40 and 1.71 for predicting no change", "least_change_taken_as_resolved": "0.8 eV"}}, "failed": {"a barrier's change between two metals on one substrate": "an error of 0.44 eV, against a bar of 0.40 and 0.38 for predicting no change", "work of separation": "an error in a change of 1.04 J/m², against a bar of 0.45 and 0.54 for predicting no change"}}, "known_limit": "Against measurements of liquid metals on crystals with a gap, this method's works of separation did worse than predicting no change. They are those of ideal, clean faces, and can be many times the measured ones, above all on diamond, SiC and nitrides. Our DFT code often warns that a k-mesh, which is shifted off Γ, lacks the crystal's symmetry. For 107 bulk crystals with that warning, the HSE06 gaps were within 0.1 eV of VASP's. Its effect on the slabs is untested.", "warnings": ["Nothing tests how far the two crystals would react in time, or whether this interface could be grown. Other faces, endings or oxygen contents can give very different values."], "caution": "Some of these results are doubtful; see the notes after them.", "substrate": {"formula": "InP", "space_group": "F-43m", "lattice_lengths_A": [5.886, 5.886, 5.886], "face": "(110)", "cells_in_the_ending": 1, "outer_planes_before_relaxing": "InP, InP at 2.1 Å", "on_the_relaxed_bare_face": "each element's outermost atom lies at a depth of 0.0 Å for P and 0.7 Å for In", "hse06_gap_eV": 1.38, "r2scan_rvv10_gap_without_spin_orbit_coupling_eV": 1.06, "spin_orbit_coupling_included": true, "bare_ionisation_energy_eV": 5.61, "bare_electron_affinity_eV": 4.23}, "film": {"formula": "LaSe", "space_group": "Fm-3m", "lattice_lengths_A": [6.083, 6.083, 6.083], "face": "(100)", "cells_in_the_ending": 1, "outer_planes_before_relaxing": "LaSe, LaSe at 3.0 Å", "on_the_relaxed_bare_face": "each element's outermost atom lies at a depth of 0.0 Å for Se and 0.3 Å for La", "note": "The lattice lengths are the unstrained crystal's, and the bare levels the strained film's.", "bare_work_function_eV": 2.31}, "fit": "4 cells of LaSe(100) on 3 of InP(110), with [001] along [001], in 73.5 Å² and 98 atoms; the film is strained by +2.6% and −3.2% in the plane and +0.4% along its normal", "values": {"electron_barrier_eV": 0.16, "hole_barrier_eV": 1.22, "work_of_separation_J_per_m2": 1.17, "shortest_distance_across_A": 2.93, "interface_dipole_eV": -2.08}, "standard_errors": {"electron_barrier_eV": 0.2, "hole_barrier_eV": 0.2, "interface_dipole_eV": 0.2}, "definitions": {"electron_barrier_eV": "The substrate's conduction edge less the Fermi level.", "hole_barrier_eV": "The Fermi level less the substrate's valence edge.", "work_of_separation_J_per_m2": "The energy to part the interface into two relaxed slabs, with the film still strained.", "shortest_distance_across_A": "The shortest distance between an atom of the substrate and one of the film.", "interface_dipole_eV": "How far joining raises the film's levels against the substrate's, from where a common vacuum level puts them.", "standard_errors": "Rough allowances for tied endings, a field in a slab, charge in r²SCAN's bands or a semimetal's gap on the k-mesh. They aren't statistical, and leave out the method's own error."}, "search": ["the learned potential PET-MAD, with D3's dispersion, relaxed 32 placings, and has a work of separation of 1.10 J/m² for this one", "InP ends, before relaxing and in one cell of its face, in InP, InP at 2.1 Å", "LaSe ends, before relaxing and in one cell of its face, in LaSe, LaSe at 3.0 Å"], "other_endings": [], "bonding": "shortest distance across 2.93 Å (La–P, the film's atom first); contacts within 1.17 times their covalent radii and 0.7 Å of both atoms' shortest: La–P 6.8 per nm² at 2.93–3.12 Å, La–In 4.1 per nm² at 3.16–3.68 Å", "structure": {"cell_A": [[0.0, 5.886, 0.0], [-12.486, 0.0, 0.0], [0.0, 0.0, 48.0]], "symbols": "In P In P In P In P In P In P In P In P In P In P In P In P In P In P In P In P In P In P In P In P In P In P In P In P In P In P In P In P In P In P In P In P In P La Se La Se La Se La Se La Se La Se La Se La Se La Se La Se La Se La Se La Se La Se La Se La Se", "substrate_atoms": 66, "positions_from_the_learned_potential_A": [[-8.33, 5.47, 7.97], [-6.24, 4.23, 7.31], [-6.24, 2.93, 9.53], [-8.32, 1.47, 9.63], [-8.32, 5.87, 11.72], [-6.24, 4.38, 11.66], [-6.24, 2.94, 13.77], [-8.32, 1.47, 13.77], [-8.32, 0.0, 15.85], [-6.24, 4.41, 15.85], [-6.24, 2.94, 17.93], [-8.32, 1.47, 17.93], [-8.32, 0.0, 20.01], [-6.24, 4.41, 20.01], [-6.24, 2.94, 22.09], [-8.32, 1.47, 22.09], [-8.35, 5.84, 24.12], [-6.24, 4.42, 24.14], [-6.25, 2.9, 26.16], [-8.32, 1.4, 26.18], [-8.03, 0.19, 28.41], [-6.26, 4.13, 28.33], [-4.16, 5.47, 7.97], [-2.08, 4.23, 7.31], [-2.08, 2.93, 9.53], [-4.16, 1.47, 9.63], [-4.16, 5.87, 11.72], [-2.08, 4.38, 11.66], [-2.08, 2.94, 13.77], [-4.16, 1.47, 13.77], [-4.16, 0.0, 15.85], [-2.08, 4.41, 15.85], [-2.08, 2.94, 17.93], [-4.16, 1.47, 17.93], [-4.16, 0.0, 20.01], [-2.08, 4.41, 20.01], [-2.08, 2.94, 22.09], [-4.16, 1.47, 22.09], [-4.14, 5.84, 24.12], [-2.06, 4.39, 24.22], [-2.21, 2.97, 26.35], [-4.18, 1.4, 26.19], [-4.47, 0.18, 28.41], [-2.07, 4.34, 28.57], [-0.0, 5.47, 7.97], [-10.41, 4.23, 7.31], [-10.4, 2.93, 9.53], [-12.48, 1.47, 9.63], [-12.48, 5.87, 11.72], [-10.4, 4.38, 11.66], [-10.41, 2.94, 13.77], [0.0, 1.47, 13.77], [0.0, 0.0, 15.85], [-10.41, 4.41, 15.85], [-10.41, 2.94, 17.93], [0.0, 1.47, 17.93], [0.0, 0.0, 20.01], [-10.41, 4.41, 20.01], [-10.41, 2.94, 22.09], [0.0, 1.47, 22.09], [-0.0, 0.04, 24.2], [-10.43, 4.39, 24.22], [-10.29, 2.97, 26.35], [-0.0, 1.6, 26.31], [-0.01, 5.61, 27.94], [-10.43, 4.34, 28.57], [-0.01, 5.58, 40.38], [-0.01, 2.64, 40.69], [-0.0, 2.63, 37.53], [-0.0, 5.57, 37.47], [-0.0, 5.62, 34.48], [-0.0, 2.68, 34.35], [-0.0, 2.97, 30.45], [-0.0, 5.84, 31.41], [-6.25, 5.58, 40.38], [-6.25, 2.64, 40.69], [-6.24, 2.63, 37.53], [-6.25, 5.57, 37.47], [-6.25, 5.54, 34.52], [-6.25, 2.59, 34.38], [-6.25, 2.47, 30.73], [-6.25, 5.43, 31.63], [-3.13, 2.64, 40.38], [-3.13, 5.58, 40.69], [-3.12, 5.57, 37.53], [-3.13, 2.63, 37.47], [-3.12, 2.62, 34.49], [-3.12, 5.57, 34.4], [-3.12, 5.52, 31.23], [-3.13, 2.58, 31.51], [-9.37, 2.64, 40.38], [-9.37, 5.58, 40.69], [-9.37, 5.57, 37.53], [-9.37, 2.63, 37.47], [-9.38, 2.62, 34.49], [-9.38, 5.57, 34.4], [-9.37, 5.52, 31.23], [-9.37, 2.58, 31.51]], "relaxed_positions_A": [[-8.33, 5.47, 7.97], [-6.24, 4.23, 7.31], [-6.24, 2.93, 9.53], [-8.32, 1.47, 9.63], [-8.32, 5.87, 11.72], [-6.24, 4.38, 11.66], [-6.24, 2.94, 13.77], [-8.32, 1.47, 13.77], [-8.32, 0.0, 15.85], [-6.24, 4.41, 15.85], [-6.24, 2.94, 17.93], [-8.32, 1.47, 17.93], [-8.32, 0.0, 20.01], [-6.24, 4.41, 20.01], [-6.24, 2.94, 22.09], [-8.32, 1.47, 22.09], [-8.35, 5.85, 24.13], [-6.24, 4.42, 24.14], [-6.25, 2.92, 26.18], [-8.31, 1.41, 26.18], [-8.04, 0.19, 28.41], [-6.25, 4.13, 28.36], [-4.16, 5.47, 7.97], [-2.08, 4.23, 7.31], [-2.08, 2.93, 9.53], [-4.16, 1.47, 9.63], [-4.16, 5.87, 11.72], [-2.08, 4.38, 11.66], [-2.08, 2.94, 13.77], [-4.16, 1.47, 13.77], [-4.16, 0.0, 15.85], [-2.08, 4.41, 15.85], [-2.08, 2.94, 17.93], [-4.16, 1.47, 17.93], [-4.16, 0.0, 20.01], [-2.08, 4.41, 20.01], [-2.08, 2.94, 22.09], [-4.16, 1.47, 22.09], [-4.14, 5.85, 24.13], [-2.06, 4.39, 24.22], [-2.21, 2.97, 26.38], [-4.19, 1.41, 26.19], [-4.46, 0.19, 28.41], [-2.06, 4.33, 28.59], [-0.0, 5.47, 7.97], [-10.41, 4.23, 7.31], [-10.4, 2.93, 9.53], [-12.48, 1.47, 9.63], [-12.48, 5.87, 11.72], [-10.4, 4.38, 11.66], [-10.41, 2.94, 13.77], [0.0, 1.47, 13.77], [0.0, 0.0, 15.85], [-10.41, 4.41, 15.85], [-10.41, 2.94, 17.93], [0.0, 1.47, 17.93], [0.0, 0.0, 20.01], [-10.41, 4.41, 20.01], [-10.41, 2.94, 22.09], [0.0, 1.47, 22.09], [-0.0, 0.03, 24.2], [-10.43, 4.39, 24.22], [-10.29, 2.97, 26.38], [-0.0, 1.6, 26.29], [-0.0, 5.58, 27.89], [-10.43, 4.33, 28.59], [-0.01, 5.58, 40.39], [-0.01, 2.63, 40.7], [-0.0, 2.63, 37.53], [-0.01, 5.57, 37.48], [-0.0, 5.62, 34.51], [-0.0, 2.68, 34.31], [-0.0, 2.98, 30.5], [-0.0, 5.85, 31.43], [-6.25, 5.58, 40.39], [-6.25, 2.63, 40.7], [-6.25, 2.63, 37.53], [-6.25, 5.57, 37.48], [-6.25, 5.53, 34.54], [-6.25, 2.58, 34.34], [-6.25, 2.47, 30.76], [-6.25, 5.42, 31.62], [-3.13, 2.63, 40.39], [-3.13, 5.58, 40.7], [-3.13, 5.57, 37.53], [-3.13, 2.63, 37.48], [-3.12, 2.62, 34.52], [-3.12, 5.56, 34.37], [-3.11, 5.53, 31.22], [-3.13, 2.58, 31.54], [-9.38, 2.63, 40.39], [-9.37, 5.58, 40.7], [-9.37, 5.57, 37.53], [-9.37, 2.63, 37.48], [-9.37, 2.62, 34.52], [-9.38, 5.56, 34.37], [-9.38, 5.53, 31.22], [-9.37, 2.58, 31.54]], "largest_force_eV_per_A": 0.031}, "notes_on_the_results": {"warnings": ["The Fermi level has reached r²SCAN's own conduction band, whose carriers hold it back, so the barriers are less sure. The edges are read just behind the relaxed atoms."]}, "run_times": ["structure search with the learned potential PET-MAD and D3 (98 atoms): 151 s on 16 vCPUs (AMD EPYC).", "r²SCAN+rVV10 potentials and edges of a bulk crystal in our DFT code (2 atoms): 13 s on 16 vCPUs (Intel Xeon).", "HSE06 band edges of a bulk crystal in our DFT code (2 atoms): 19 s on 16 vCPUs (Intel Xeon).", "r²SCAN+rVV10 relaxation of a slab in our DFT code, 3 runs (32 to 98 atoms): 61 to 256 s each on 16 vCPUs (AMD EPYC, Intel Xeon).", "r²SCAN+rVV10 single point of a slab in our DFT code, 3 runs (32 to 98 atoms): 118 to 396 s each on 16 vCPUs (Intel Xeon)."]}